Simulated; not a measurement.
{"property": "nucleation of a metal on a surface: a small cluster, flat against heaped", "metal": "Cu", "atoms": 3, "substrate": "α-cristobalite SiO₂(101) with 4.9 single silanols per nm²", "series": ["Cu clusters on α-cristobalite SiO₂(101) with 4.9 single silanols per nm², by the number of atoms", "Clusters of 3 atoms on α-cristobalite SiO₂(101) with 4.9 single silanols per nm², by the metal", "Clusters of 3 Cu atoms, by the substrate"], "slab": "The slab was cut from the bulk crystal, with two sheets of tetrahedra. Its lowest layers are held at the bulk's places, and their cut bonds are capped with H. Its top was annealed with the learned potential PET-MAD-S 1.6, and r²SCAN+rVV10 then chose among several forms. Its cell has 112 atoms.", "method": "Plane-wave PAW DFT, with a dipole correction, a 2×2 k-mesh and 0.03 eV of Gaussian smearing, from which the energies are extrapolated to none. r²SCAN+rVV10 (cutoff 570 eV) chose the structures. PBEsol (510 eV) and rev-vdW-DF2 (510 eV) relaxed those again wherever they give a value, with no wider search. All are on r²SCAN+rVV10's lattice. In the DFT code each final energy had a search for lower electronic states with collinear spins, which doesn't try every magnetic order. There is no spin–orbit, zero-point or thermal term, and no vibrations were calculated. The free atom is in each method's lowest state, which needn't be the real atom's.", "search": "The learned potentials PET-MAD-S v1.6.0 and PET-OMat-S v1.0.0 (with D3) and a third one relaxed 434 random, grown and altered starts, some of them as deep as the lone adatom, and any that split or came within 4.3 Å of its periodic image was dropped. r²SCAN+rVV10 at 450 eV on a 1×1 k-mesh shifted off Γ began to relax 26 of their low structures, and went on with 8, of which 3 had the full settings. A potential also chose some of the relaxations' steps, but every structure here ends on DFT's own forces (at most 0.06 eV/Å, or 0.08 in the other relaxed methods). The lone adatom was relaxed from a structure that another search had found.", "definitions": "A cluster is heaped if an atom sits on top of others, or stands over 1.2 Å above one and clearly further from the slab, so an upright one counts. Any other is called flat, and can be tilted, puckered or even three-dimensional. Either may be a saddle. One under which a bond of the slab has parted counts apart, as reacted. Reactions, alloying and defects weren't searched for. But for their difference, the energies are of the lower of flat and heaped, and a positive binding is a gain.", "known_errors": "This method missed our own marks against measurements. In r²SCAN+rVV10, dimers' binding on metals had a median error of 47% (0.09 eV; always guessing the measured median gives 34%), too strong in 6 of 14, with the right sign in 10 of 11 changes over 0.1 eV. Lone atoms' binding, nearly all on metals, had a median error of 26% (0.53 eV; always guessing the measured median gives 15%), too strong in 21 of 26, with the right sign in 48 of 62 changes over 0.1 eV. Whether the flat cluster of six is the lower gave the observed wetting in 50 of 59 pairs, and wrongly said 'wets' in 9 and 'does not wet' in 0, while guessing that metals alone are wetted gets 50. No nitride, silica or passivated face was among these. A search of twice the effort from another seed, on 25 random pairs of this sort, ended over 0.1 eV lower for 8 of 129 structures and as much higher for 1 (by at most 1.2 eV, or 11% of that one's binding against free atoms). It found 6 forms that the first hadn't, and missed 3. With a denser mesh (and a metal one layer thicker) or a wider sheet, the binding per atom of 12 clusters of four against free atoms moved by at most 0.09 eV (2%). Heaped less flat moved by at most 0.11 eV (10% of its mean size), but for one case whose new search missed the lowest heap, by 2.0 eV.", "doubts": ["Some of these results are doubtful; see the notes after them."], "energies_eV": {"heaped less flat, for the whole cluster (positive if flat is lower)": {"r²SCAN+rVV10": 0.19, "PBEsol": 0.12, "rev-vdW-DF2": 0.16}, "binding per atom, against lone adatoms": {"r²SCAN+rVV10": 1.16, "PBEsol": 1.22, "rev-vdW-DF2": 1.13}, "binding of the last atom, against a lone adatom": {"r²SCAN+rVV10": 1.32, "PBEsol": 1.22, "rev-vdW-DF2": 1.07}, "energy per atom over the bulk metal": {"r²SCAN+rVV10": 2.23, "PBEsol": 2.22, "rev-vdW-DF2": 1.98}, "binding per atom, against free atoms": {"r²SCAN+rVV10": 1.9, "PBEsol": 1.86, "rev-vdW-DF2": 1.62}}, "agreement_on_the_sign": {"heaped less flat, for the whole cluster (positive if flat is lower)": "all 3 methods agree", "binding per atom, against lone adatoms": "all 3 methods agree"}, "structures_in_r²SCAN+rVV10": {"surface_cell_ang": [[12.86, 0.0], [-2.05, 12.69]], "flat": {"shape": "planar", "raised_atoms": 0, "distances_between_neighbours_ang": [2.24, 2.33, 2.33], "each_atom's_nearest_in_the_slab_ang": ["H 2.80", "O 2.02", "O 1.99"], "heights_over_the_clean_slab's_highest_atom_but_H_ang": [1.68, 0.95, 0.89], "largest_move_of_a_slab_atom_but_H_ang": 0.41, "bader_charge_e": 0.1, "atoms'_Hirshfeld_moments_muB": [0.5, 0.1, 0.1], "moment_of_the_cell_muB": 1.0, "highest_filled_and_lowest_empty_level_on_the_mesh_from_the_vacuum_eV": [-3.74, -2.65], "binding_within_the_cluster_lifted_off_and_frozen_eV": 3.97, "binding_of_that_frozen_cluster_to_the_slab_eV": 1.74, "distance_to_its_periodic_image_ang": 10.8, "atoms_from_its_middle_ang": ["Cu -0.78 -1.00 0.51", "Cu -0.48 1.20 -0.22", "Cu 1.26 -0.20 -0.28"], "nearest_slab_atoms_ang": ["O 2.78 -0.78 -1.42", "O -1.31 2.53 -1.50", "H 1.78 2.27 -0.77", "H 3.72 -0.62 -1.18", "H -1.42 3.48 -1.33", "H -2.52 -3.02 -0.35", "O -0.49 0.61 -3.12", "Si -1.40 1.93 -3.04", "Si 2.47 -1.28 -2.97", "O 0.91 -1.58 -3.16", "O -1.64 -1.74 -2.53"]}, "heaped": {"shape": "planar", "raised_atoms": 1, "distances_between_neighbours_ang": [2.23, 2.31, 2.32], "each_atom's_nearest_in_the_slab_ang": ["O 2.02", "O 1.98", "H 3.96"], "heights_over_the_clean_slab's_highest_atom_but_H_ang": [0.95, 0.9, 2.26], "largest_move_of_a_slab_atom_but_H_ang": 0.49, "bader_charge_e": 0.08, "atoms'_Hirshfeld_moments_muB": [0.1, 0.1, 0.5], "moment_of_the_cell_muB": 1.0, "highest_filled_and_lowest_empty_level_on_the_mesh_from_the_vacuum_eV": [-3.41, -2.45], "binding_within_the_cluster_lifted_off_and_frozen_eV": 3.97, "binding_of_that_frozen_cluster_to_the_slab_eV": 1.55, "distance_to_its_periodic_image_ang": 11.1, "atoms_from_its_middle_ang": ["Cu -0.57 1.10 -0.42", "Cu 1.19 -0.29 -0.47", "Cu -0.62 -0.81 0.89"], "nearest_slab_atoms_ang": ["O 2.54 -1.18 -1.60", "O -1.68 2.22 -1.69", "H 1.55 1.96 -0.93", "H 3.49 -1.03 -1.40", "H -1.64 3.18 -1.59", "O -0.84 0.22 -3.26", "Si -1.72 1.57 -3.21", "Si 2.15 -1.62 -3.14", "O 2.19 2.68 -1.19", "O 0.58 -1.94 -3.28"]}}, "lone_adatom": {"binding_against_the_free_atom_eV": {"r²SCAN+rVV10": 0.74, "PBEsol": 0.64, "rev-vdW-DF2": 0.49}, "in_r²SCAN+rVV10": {"each_atom's_nearest_in_the_slab_ang": ["O 1.99, H 2.19"], "heights_over_the_clean_slab's_highest_atom_but_H_ang": [0.67], "largest_move_of_a_slab_atom_but_H_ang": 0.48, "bader_charge_e": 0.1, "atoms'_Hirshfeld_moments_muB": [0.7], "moment_of_the_cell_muB": 1.0, "highest_filled_and_lowest_empty_level_on_the_mesh_from_the_vacuum_eV": [-4.94, -3.34]}}, "free_atom's_unpaired_electrons": {"r²SCAN+rVV10": 1.0, "PBEsol": 1.0, "rev-vdW-DF2": 1.0, "HSE06+D3(BJ)": 1.0}, "bulk_metal_cohesive_energy_eV": {"r²SCAN+rVV10": 4.14, "PBEsol": 4.08, "rev-vdW-DF2": 3.6}, "clean_slab_in_r²SCAN+rVV10": {"band_edges_from_the_vacuum_on_a_2x2_mesh_through_Gamma_eV": [-8.31, -1.59]}, "other_runs": "Those of the lone adatom, the clean slab and the other references are in this pair's record of two atoms, and each smaller cluster's in its own.", "notes_on_the_results": {"doubts": ["Under the flat cluster of 2, a slab atom over 4.5 Å away moved by 1.1 Å, so its energy may include a change of the surface itself.", "Under the flat cluster, a slab atom over 4.5 Å away moved by 1.4 Å, so its energy may include a change of the surface itself.", "Under the heaped cluster, a slab atom over 4.5 Å away moved by 1.3 Å, so its energy may include a change of the surface itself.", "The lone adatom is only metastable. A separate search found one that stretches or opens a bond of the surface, and is more strongly bound by 0.63 eV in r²SCAN+rVV10 (46% of its binding), 0.42 eV in PBEsol (40% of its binding) and 0.34 eV in rev-vdW-DF2 (41% of its binding)."]}, "run_times": ["relaxations with a learned potential, and not DFT, 4 runs (115 atoms): 1 to 25 s each on one shared H100.", "search for a cluster's structures on the learned potential PET-MAD-S v1.6.0 (115 atoms): 681 s on 8 vCPUs (AMD EPYC).", "search for a cluster's structures on the learned potential PET-OMat-S v1.0.0 (115 atoms): 983 s on 8 vCPUs (AMD EPYC).", "r²SCAN+rVV10 points of a first look at a cluster, in the DFT code, 11 runs (115 atoms): 79 to 100 s each on 8 vCPUs (AMD EPYC).", "r²SCAN+rVV10 points of a first look at a cluster (first steps chosen on PET-MAD-S v1.6.0, corrected to them), in the DFT code, 4 runs (115 atoms): 104 to 141 s each on 8 vCPUs (AMD EPYC).", "r²SCAN+rVV10 points of a first look at a cluster (first steps chosen on PET-OMat-S v1.0.0, corrected to them), in the DFT code, 3 runs (115 atoms): 113 to 154 s each on 8 vCPUs (AMD EPYC).", "r²SCAN+rVV10 points that relax a cluster, in the DFT code, 7 runs (115 atoms): 114 to 157 s each on 8 vCPUs (AMD EPYC).", "r²SCAN+rVV10 points that relax a cluster (first steps chosen on PET-MAD-S v1.6.0, corrected to them), in the DFT code (115 atoms): 221 s on 8 vCPUs (AMD EPYC).", "r²SCAN+rVV10 points that relax a cluster, with the search for lower states, in the DFT code, 2 runs (115 atoms): 255 to 338 s each on 16 vCPUs (AMD EPYC).", "r²SCAN+rVV10 points that relax a cluster, with the search for lower states (first steps chosen on PET-MAD-S v1.6.0, corrected to them), in the DFT code (115 atoms): 191 s on 16 vCPUs (AMD EPYC).", "search for a cluster's structures at the lone adatom's depth, on the learned potential PET-MAD-S v1.6.0 (115 atoms): 321 s on 16 vCPUs (AMD EPYC).", "search for a cluster's structures at the lone adatom's depth, on the learned potential PET-OMat-S v1.0.0 (115 atoms): 273 s on 16 vCPUs (AMD EPYC).", "r²SCAN+rVV10 points of a first look at a cluster (first steps chosen on PET-MAD-S v1.6.0, corrected to them), in the DFT code, 4 runs (115 atoms): 21 to 33 s each on one H100.", "r²SCAN+rVV10 points of a first look at a cluster (first steps chosen on PET-OMat-S v1.0.0, corrected to them), in the DFT code, 4 runs (115 atoms): 17 to 49 s each on one H100.", "PBEsol points that relax a cluster, with the search for lower states, in the DFT code (115 atoms): 191 s on 16 vCPUs (AMD EPYC).", "rev-vdW-DF2 points that relax a cluster, with the search for lower states, in the DFT code (115 atoms): 171 s on 16 vCPUs (AMD EPYC).", "r²SCAN+rVV10 single points of a cluster lifted off its slab, with the search for lower states, in the DFT code, 2 runs (3 atoms): 56 to 88 s each on 8 vCPUs (AMD EPYC).", "PBEsol points that relax a cluster, with the search for lower states (first steps chosen on PET-MAD-S v1.6.0, corrected to them), in the DFT code (115 atoms): 206 s on 16 vCPUs (AMD EPYC).", "rev-vdW-DF2 points that relax a cluster, with the search for lower states (first steps chosen on PET-MAD-S v1.6.0, corrected to them), in the DFT code (115 atoms): 198 s on 16 vCPUs (AMD EPYC)."]}